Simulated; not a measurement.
{"title": "Ordered monolayers of R–COOH (R = biphenyl-4-yl) on bare Al(111)", "method": "Plane-wave PAW DFT in VASP 6.6.1, at 0 K with no vibrations. rev-vdW-DF2 relaxed the structures, and r²SCAN+rVV10, optB88-vdW and BEEF-vdW are single points on those. The three vdW-DFs use VASP's recommended PAW datasets at 500 eV, and r²SCAN+rVV10 harder ones at 600 eV. The single points have real-space projectors, a dipole correction and on a metal a finer mesh of k-points than the relaxations. Smearing is Gaussian, of 0.15 eV on a metal and otherwise 0.03, and energies are extrapolated to none. At each density, rigid molecules with extended chains were packed from random starts, the learned potential PET-MAD-S with D3 relaxed and varied the best of those, and DFT relaxed the lowest few. The free molecule is the lowest of up to four conformers, with its chain extended.", "known_errors": "This kind of calculation missed our marks against measured monolayers, each of which was compared at its measured density, or else at the one with the lowest energy per molecule. For 33 layers the change of work function was off by 0.5 to 0.6 eV (69 to 87%, by the functional), mostly too negative, which is about as poor as guessing one value. Only 8 of those were measured from a clean face, and there rev-vdW-DF2 was off by 0.4 eV (56%). The tilts of 22 were off by 23° (109%), mostly too large. The thicknesses of 13 were off by 18%, and the densities of 18 by 19%, both mostly too small. The energies are unchecked. A second, harder search of 55 random layers found a packing over 0.1 eV lower for 3 of them, by up to 0.3 eV (16%). It moved their changes of work function, which depend strongly on the packing, by about 0.14 eV (12%) on average, and by up to 1.6 eV. Finer k-points moved 16 layers' energies by at most 0.02 eV (0.3% on average). The layer is a perfect crystal with at most three molecules in its cell, on a flat face. So small a cell can space the heads unevenly, which overstates a layer's crowding. A real layer has disordered chains, domains and pinholes, and may rebuild the face, as thiolates do on Cu, Ag and Au by binding adatoms. The search started from the stated form of the head, with acidic protons free to move, so another form may be lower. No barrier to forming the layer, or to its falling apart, was calculated. The energies leave out the entropy that a gas loses on binding, and any solvent, so they don't by themselves say which density forms. ", "face": {"name": "bare Al(111)", "made": "The slab was cut from the bulk crystal, with 4 atomic layers. The lowest 2 are held at the bulk's places. It keeps the lattice constants of r²SCAN+rVV10, and was relaxed again in each layer's own cell.", "known_error": "This slab is thin: in single points with six more planes, three layers bound 0.05 to 0.14 eV (3 to 4%) more weakly, and their changes of work function were up to 0.1 eV (8%) more negative."}, "molecule": {"formula": "C₁₃H₁₀O₂", "smiles": "OC(=O)c1ccc(cc1)c1ccccc1", "R": "biphenyl-4-yl"}, "equation": "R–COOH → RCOO* + ½ H₂", "notation": "* marks what is on the face, and a negative energy is downhill from the clean face and the gas. A tilt is from the face's normal, and the thickness runs from the clean face's highest atom to each molecule's highest, both other than H, and is averaged over the cell's molecules. The change of work function is that of the vacuum level over the face, against that under the slab.", "layers": [{"molecules_per_nm²": 4.84, "area_per_molecule_Å²": 20.7, "molecules_in_the_cell": 2, "k_points": "6×8", "energy_of_the_equation_per_molecule_eV": {"rev-vdW-DF2": -2.48, "r²SCAN+rVV10": -2.54, "optB88-vdW": -2.9, "BEEF-vdW": -2.05}, "energy_per_area_in_rev-vdW-DF2_eV_per_nm²": -12.0, "change_of_work_function_eV": {"rev-vdW-DF2": -1.58, "r²SCAN+rVV10": -1.77, "optB88-vdW": -1.52, "BEEF-vdW": -1.55}, "work_function_of_the_clean_slab_eV": {"rev-vdW-DF2": 4.24, "r²SCAN+rVV10": 4.16, "optB88-vdW": 4.21, "BEEF-vdW": 4.27}, "tilt_of_each_tail_degrees": [6, 9], "thickness_Å": 11.1, "each_molecule's_bonds_to_the_face_Å": ["O–Al 1.89, O–Al 1.92", "O–Al 1.92, O–Al 1.93"], "packings_relaxed_with_the_potential": 80, "DFT's_other_packings_above_it_eV_per_molecule": [0.01, 0.06]}, {"molecules_per_nm²": 4.15, "area_per_molecule_Å²": 24.1, "molecules_in_the_cell": 2, "k_points": "6×6", "energy_of_the_equation_per_molecule_eV": {"rev-vdW-DF2": -2.45, "r²SCAN+rVV10": -2.46, "optB88-vdW": -2.84, "BEEF-vdW": -2.19}, "energy_per_area_in_rev-vdW-DF2_eV_per_nm²": -10.2, "change_of_work_function_eV": {"rev-vdW-DF2": -1.44, "r²SCAN+rVV10": -1.64, "optB88-vdW": -1.38, "BEEF-vdW": -1.4}, "work_function_of_the_clean_slab_eV": {"rev-vdW-DF2": 4.24, "r²SCAN+rVV10": 4.17, "optB88-vdW": 4.22, "BEEF-vdW": 4.28}, "tilt_of_each_tail_degrees": [10, 7], "thickness_Å": 11.1, "each_molecule's_bonds_to_the_face_Å": ["O–Al 1.89, O–Al 1.91", "O–Al 1.90, O–Al 1.90"], "packings_relaxed_with_the_potential": 80, "DFT's_other_packings_above_it_eV_per_molecule": [0.01, 0.03]}, {"molecules_per_nm²": 3.63, "area_per_molecule_Å²": 27.6, "molecules_in_the_cell": 1, "k_points": "8×8", "energy_of_the_equation_per_molecule_eV": {"rev-vdW-DF2": -2.4, "r²SCAN+rVV10": -2.45, "optB88-vdW": -2.8, "BEEF-vdW": -2.08}, "energy_per_area_in_rev-vdW-DF2_eV_per_nm²": -8.7, "change_of_work_function_eV": {"rev-vdW-DF2": -1.25, "r²SCAN+rVV10": -1.43, "optB88-vdW": -1.19, "BEEF-vdW": -1.22}, "work_function_of_the_clean_slab_eV": {"rev-vdW-DF2": 4.25, "r²SCAN+rVV10": 4.17, "optB88-vdW": 4.22, "BEEF-vdW": 4.29}, "tilt_of_each_tail_degrees": [40], "thickness_Å": 9.3, "each_molecule's_bonds_to_the_face_Å": ["O–Al 1.90, O–Al 1.91"], "packings_relaxed_with_the_potential": 77, "DFT's_other_packings_above_it_eV_per_molecule": [0.04, 0.1]}], "between_the_densities": {"molecules_per_nm²_with_the_lowest_energy_per_molecule": {"rev-vdW-DF2": 4.84, "r²SCAN+rVV10": 4.84, "optB88-vdW": 4.84, "BEEF-vdW": 4.15}, "one_density_is_within_0.05_eV_of_the_lowest_in_every_method": false, "energy_of_each_added_molecule_eV": {"from 3.63 to 4.15 per nm²": {"rev-vdW-DF2": -2.8, "r²SCAN+rVV10": -2.5, "optB88-vdW": -3.1, "BEEF-vdW": -2.9}, "from 4.15 to 4.84 per nm²": {"rev-vdW-DF2": -2.7, "r²SCAN+rVV10": -3.0, "optB88-vdW": -3.3, "BEEF-vdW": -1.3}}, "note": "An added molecule's energy is a small difference between two layers, which magnifies their errors several times."}, "structure_of_one_layer": {"molecules_per_nm²": 4.15, "cell_Å": [[-5.641, -4.885, 0.0], [1.41, -7.327, 0.0], [0.0, 0.0, 36.0]], "atoms_Å": ["Al 0.00 -3.26 1.00 held", "Al -4.23 -8.96 3.30 held", "Al -2.80 -9.76 5.58", "Al -2.79 -3.23 7.91", "Al 0.00 -8.14 1.00 held", "Al 0.00 -1.63 3.30 held", "Al -4.22 -7.37 5.75", "Al -2.81 -8.19 8.29", "Al -4.23 -5.70 1.00 held", "Al -2.82 -6.51 3.30 held", "Al -1.41 -7.38 5.65", "Al -0.01 -8.12 8.27", "Al -4.23 -10.58 1.00 held", "Al -4.23 -4.07 3.30 held", "Al -2.86 -4.93 5.62", "Al -1.45 -5.73 7.91", "Al -2.82 -3.26 1.00 held", "Al -1.41 -4.07 3.30 held", "Al -0.02 -4.88 5.58", "Al -4.23 -10.57 7.76", "Al -2.82 -8.14 1.00 held", "Al -1.41 -8.96 3.30 held", "Al -1.38 -2.45 5.64", "Al -0.03 -3.32 8.18", "Al -1.41 -5.70 1.00 held", "Al 0.00 -6.51 3.30 held", "Al -0.02 -0.07 5.65", "Al -4.22 -5.67 8.14", "O 2.62 -7.90 10.01", "C 1.52 -7.75 10.67", "O 0.35 -7.87 10.13", "C 1.61 -7.43 12.10", "C 2.86 -7.43 12.74", "C 2.94 -7.18 14.11", "C 1.78 -6.93 14.87", "C 0.54 -6.89 14.20", "C 0.45 -7.14 12.84", "C 1.86 -6.70 16.33", "C 2.95 -6.02 16.90", "C 3.01 -5.79 18.27", "C 2.00 -6.27 19.11", "C 0.92 -6.96 18.56", "C 0.85 -7.17 17.18", "H 3.76 -7.65 12.16", "H 3.91 -7.23 14.61", "H -0.37 -6.63 14.76", "H -0.51 -7.10 12.32", "H 3.73 -5.62 16.25", "H 3.85 -5.23 18.69", "H 2.05 -6.09 20.18", "H 0.13 -7.35 19.20", "H 0.01 -7.75 16.77", "O -3.17 -8.32 10.15", "C -4.33 -8.35 10.72", "O -5.43 -8.34 10.06", "C -4.39 -8.37 12.18", "C -3.20 -8.45 12.94", "C -3.25 -8.33 14.32", "C -4.47 -8.15 15.00", "C -5.65 -8.12 14.23", "C -5.62 -8.24 12.85", "C -4.51 -7.95 16.46", "C -3.48 -7.25 17.11", "C -3.51 -7.05 18.49", "C -4.56 -7.57 19.25", "C -5.59 -8.27 18.62", "C -5.56 -8.46 17.23", "H -2.25 -8.59 12.42", "H -2.32 -8.41 14.90", "H -6.61 -7.95 14.73", "H -6.54 -8.17 12.26", "H -2.66 -6.81 16.53", "H -2.71 -6.48 18.97", "H -4.59 -7.41 20.33", "H -6.41 -8.69 19.20", "H -6.36 -9.04 16.75"]}, "run_times": ["rev-vdW-DF2 relaxation of a molecule in VASP, with the learned potential PET-MAD-S choosing the steps, 2 runs (25 atoms): 323 to 347 s each on 32 vCPUs (AMD EPYC).", "single points of a molecule in VASP, in rev-vdW-DF2, optB88-vdW, BEEF-vdW (25 atoms): 504 s on 32 vCPUs (AMD EPYC).", "single points of a molecule in VASP, in r²SCAN+rVV10 (25 atoms): 459 s on 32 vCPUs (AMD EPYC).", "rev-vdW-DF2 relaxation of a molecule in VASP, with the learned potential PET-MAD-S choosing the steps (2 atoms): 160 s on 8 vCPUs (AMD EPYC).", "single points of a molecule in VASP, in rev-vdW-DF2, optB88-vdW, BEEF-vdW (2 atoms): 206 s on 8 vCPUs (AMD EPYC).", "single points of a molecule in VASP, in r²SCAN+rVV10 (2 atoms): 183 s on 8 vCPUs (AMD EPYC).", "search over packings with the learned potential PET-MAD-S and D3, 2 runs (72 to 76 atoms): 301 to 376 s each on 32 vCPUs (AMD EPYC, Intel Xeon).", "rev-vdW-DF2 relaxation in VASP, with the learned potential PET-MAD-S choosing the steps, 6 runs (72 to 76 atoms): 518 to 1,489 s each on 32 vCPUs (AMD EPYC, Intel Xeon).", "rev-vdW-DF2 relaxation in VASP, with the learned potential PET-MAD-S choosing the steps, 12 runs (16 to 40 atoms): 436 to 1,222 s each on 16 vCPUs (AMD EPYC, Intel Xeon).", "single points in VASP, in rev-vdW-DF2, optB88-vdW, BEEF-vdW, 4 runs (72 to 76 atoms): 1,254 to 2,754 s each on 32 vCPUs (AMD EPYC, Intel Xeon).", "single points in VASP, in rev-vdW-DF2, optB88-vdW, BEEF-vdW, 8 runs (16 to 40 atoms): 394 to 1,559 s each on 16 vCPUs (AMD EPYC, Intel Xeon).", "single points in VASP, in r²SCAN+rVV10, 6 runs (16 to 76 atoms): 780 to 3,947 s each on 32 vCPUs (AMD EPYC).", "single points in VASP, in rev-vdW-DF2, with spin, 2 runs (72 to 76 atoms): 418 to 1,252 s each on 32 vCPUs (AMD EPYC).", "search over packings with the learned potential PET-MAD-S and D3 (40 atoms): 187 s on 16 vCPUs (AMD EPYC).", "single points in VASP, in rev-vdW-DF2, with spin (40 atoms): 781 s on 16 vCPUs (AMD EPYC)."]}